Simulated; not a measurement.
{"formula": "ZrH2S", "space_group": "R3m", "property": "orbital make-up of the electronic states", "method": {"name": "r²SCAN, with Löwdin's projections of the states", "program": "our DFT code", "known_error": "In our tests on 61 crystals, our DFT code and VASP agreed within 0.05 eV on a centre and 1 point on a share nine times in ten, but another choice of orbitals often changes a share by 10 to 60% of itself, and typically moves a centre by 0.1 eV, or by 0.3 for an early metal's d and 0.7 for a metal's p."}, "notes": ["Our DFT code projects the states on free atoms' orbitals, made orthogonal by Löwdin's method, and our own script averages over energy, so counts and shares are approximate.", "A shell's centre is the mean energy of the middle 80% of its filled states, over all its element's atoms, and its marks are the means around their 10% and 90% points. Its count includes its share of the bonds, so a formally empty shell has one too.", "Energies are from the valence-band top, and states are counted down to −12 eV, or −17 for Zr 4d and S 3p. A shell may have gaps between its marks, so its centre is a mean and needn't be a level. Weight in a distant band can pull a mark far out, and the centre too.", "The shares of the highest filled and the lowest empty state are means over any states that are degenerate with them. Those within 0.3 eV can differ, since a flatter band nearby can outweigh that state.", "The rest of the states lies in shells that aren't named, such as most elements' outer s, or in no orbital, as between the atoms. Most metals' empty p shells aren't projected on, so their neighbours' counts and shares take in part of that weight."], "caution": "The crystal's structure or ground state is in some doubt; see the notes after the results.", "structure": {"cell": {"a": 3.459, "c": 13.136}, "sites": [["Zr", "3a", 0, 0, 0], ["H", "3a", 0, 0, 0.3092], ["H", "3a", 0, 0, 0.607], ["S", "3a", 0, 0, 0.7952]], "relaxed_in": "r²SCAN", "starting_structure": "a guess, made by putting other elements into another crystal's structure, and relaxing or resizing it with learned potentials"}, "values": {"filled_shells": {"Zr 4d": {"electrons_per_atom": 2.8, "centre_eV": -4.55, "lower_mark_eV": null, "upper_mark_eV": -2.5}, "H 1s": {"electrons_per_atom": 1.1, "centre_eV": -5.43, "lower_mark_eV": -7.6, "upper_mark_eV": -2.6}, "S 3p": {"electrons_per_atom": 4.6, "centre_eV": -3.72, "lower_mark_eV": -6.1, "upper_mark_eV": -2.5}}, "shares_within_0.3_eV_of_the_valence_band_top_percent": {"H 1s": 69, "S 3p": 14, "Zr 4d": 12, "the rest": 5}, "shares_within_0.3_eV_of_the_conduction_band_bottom_percent": {"Zr 4d": 90, "S 3p": 7, "the rest": 3}, "shares_of_the_highest_filled_state_percent": {"H 1s": 86, "S 3p": 5, "Zr 4d": 1, "the rest": 7}, "shares_of_the_lowest_empty_state_percent": {"Zr 4d": 90, "S 3p": 8, "the rest": 2}}, "ground_state": {"method": "r²SCAN", "program": "our DFT code", "energy_above_hull_meV_per_atom": 0, "magnetic_order": "none"}, "notes_on_the_results": {"notes": ["Part of Zr 4d lies far down, among the s bands, which pull its lower mark down to −8.8 eV, so that isn't given as a value.", "The remaining notes are on the crystal's structure and ground state.", "In r²SCAN, a gap as narrow as this crystal's is often half the real one, or less."]}, "run_times": {"this_property": ["Our DFT code, r²SCAN single point with density of states (4 atoms, 10×10×10 k-mesh, 19×19×19 k-mesh for the density of states): 21 s on 4 vCPUs (Intel Xeon)."]}}